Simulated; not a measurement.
{"reaction": "MoO2I2 + SiH4 → Mo(SiH3O)(OH)I2", "what": "[3+2] addition in the gas: the H–SiH3 bond of SiH4 splits between two oxo ligands, which reduces the Mo.", "about": "One reaction of two uncharged molecules in the gas. The first is a precursor for atomic layer or chemical vapour deposition, a fragment of one or the product of its earlier exchanges, and the other a co-reactant, etchant, by-product or radical that it may meet. Such reactions run where doses overlap, and are only analogues of those on a surface. The reaction was listed by rule, so the same pair may react faster in another way, and its molecules may never have been made. Each is taken as a monomer, though some, such as BH3 and many of Al's, dimerise. Formulas show which atoms are joined, and no multiple bonds.", "method": {"program": "PySCF 2.15.1, in Gaussian basis sets with density fitting. Elements beyond Kr have scalar-relativistic core potentials, and lighter ones no relativity.", "search": "The learned potential OrbMol-v2 searched each molecule's shapes, conformers and spins. It sought the path from random guesses with the bonds half made, and by drawing the free molecules together, and followed each saddle down on both sides. Isomers of one complex are taken to interconvert freely.", "structures": "The lowest few forms of each molecule and the lowest path's saddles were relaxed in ωB97X-D3(BJ), in def2-TZVP with def2-SVP on C and H. So were that path's intermediates, and the reactants' complex and the deepest one where the potential binds them by over 34 kJ/mol, in one whole spin. That functional also gave the harmonic vibrations (by finite differences), the dipoles, the Mayer bond orders and the Hirshfeld charges, whose free atoms are spherical, spin-restricted Hartree–Fock ones.", "energies": "Single points on those structures in def2-TZVPD, with no counterpoise correction. ωB97M-V is the main method, and each molecule has the spin that is lowest in it. Open shells are unrestricted, and so is a singlet saddle, pair's complex or molecule with a partly filled d shell, where ωB97X-D3(BJ) finds that lower. Those states were tested for stability only in that functional, from which the others start. The d⁰ molecules of Cr, Ru and Os were tested too, unless a doubt says otherwise, but are taken as open shells only where all four functionals prefer that by 8 kJ/mol or more, since exact exchange favours it. Other singlet molecules are restricted and untested. r²SCAN has no exact exchange, and usually puts barriers too low. Spin–orbit coupling is left out, but for the levels of free O, OH and halogen atoms, which are from separate first-order PBE0 runs in our DFT code.", "CCSD(T)": "On restricted Hartree–Fock orbitals with a frozen core, in def2-TZVPP, plus MP2's change on going to def2-QZVPP. It isn't extrapolated to a complete basis. Transition metals' outer s and p shells, and the d shells of Ga to Br and In to I, are correlated in these valence bases with no counterpoise correction, which overbinds their saddles and complexes (by up to 26 kJ/mol, or 39%, in a few tests in MP2).", "thermal_terms": "Ideal gases at 1 bar, of rigid rotors with unscaled harmonic vibrations, each in one conformer. The entropy of modes under about 100 cm⁻¹ is damped by Grimme's formula. All the methods share these terms.", "rates": "Transition-state theory from the free reactants over each saddle, with Eckart's tunnelling. That is in series with their meeting, as hard spheres 5 Å across, and with the products' parting, by detailed balance with such a meeting (or for a single product, with its falling apart at kT/h). They're forward rates, in the limit of high pressure, with any complex in a steady state. An error of 10 kJ/mol changes one eightfold at 300 °C. The shared entropies' error can be tenfold too, and isn't in the spread."}, "known_errors": ["Against measurements on small molecules, ωB97M-V missed three of our five marks. Its reaction enthalpies are off by 7 kJ/mol on average (8%) in 27 cases with no transition metal, which passed, and by 20 (24%) in 14 with one, which missed. Its 16 rates of abstraction are off threefold on average, which passed. Its 12 other rates are off twentyfold, and their changes between like cases by 106%, which missed. The worst are its only two of transition metals: Ti(NMe2)4 with NH3 is ten million times too slow, for no known reason, and Fe(CO)4 with H2, which changes spin, 20,000 times too fast. Its 20 activation energies are off by 7 kJ/mol (42%), which missed. In that order CCSD(T), which lacks that Ti case, is off by 6%, 16%, elevenfold, eightfold and 21%. Four more cases have no calculated rate. Nearly all the rates are of silanes and germanes, and none is of Mo, W, Ru, Rh or Ir, nor of an exchange between centres, a silylation, an addition to an oxo or a transfer of O.", "In 47 random cases with a rate, most of them small, a separate search from other random starts gave one over ten times higher in 1 (2%), by 300,000 times, and over ten times lower in 2.", "DFT refines only the potential's lowest saddle for a stage, unless that fails. "], "molecules": {"MoO2I2": {"spin": "singlet", "charges_e": ["Mo +0.75"], "dipole_D": 1.74, "symmetry_number": 2}, "SiH4": {"spin": "singlet", "reacting_bonds": ["H–Si 1.48 Å, order 0.96"], "dipole_D": 0.0, "symmetry_number": 12}, "Mo(SiH3O)(OH)I2": {"spin": "triplet", "other_spins_over_it_kJ_mol": {"singlet, as one determinant that mixes spins (⟨S²⟩ is 0.91 in ωB97M-V), so the pure spin's gap can be twice this": {"ωB97M-V": 32.4, "PW6B95-D3(BJ)": 29.5, "PBE0-D3(BJ)": 32.8, "r²SCAN-D4": 39.0}}, "reacting_bonds": ["H–O 0.97 Å, order 0.93", "Si–O 1.67 Å, order 0.98"], "charges_e": ["Mo +0.65", "Si +0.38"], "dipole_D": 1.49, "symmetry_number": 1}}, "the_parted_bond_in_the_product": "H–Si 4.89 Å, order 0.00", "reaction_enthalpy_at_298_K_kJ_mol": {"ωB97M-V": -107.9, "PW6B95-D3(BJ)": -86.5, "PBE0-D3(BJ)": -87.5, "r²SCAN-D4": -42.4, "CCSD(T)": -51.4, "range": "65.5 kJ/mol, 87% of their mean size", "signs": "agree"}, "of_which_zero_point_kJ_mol": 12.9, "reaction_entropy_at_298_K_J_mol_K": -111.6, "ωB97M-V_reaction_free_energy_at_1_bar_kJ_mol": {"100 °C": -65.4, "200 °C": -53.3, "300 °C": -41.2, "400 °C": -29.3}, "paths": [{"whole_spin": "singlet", "tries": 192, "path": "The lowest found. A lower one may exist.", "stages": [{"saddle_between": "the reactants' complex and the product, by descents in DFT", "imaginary_mode_cm-1": "1445i", "enthalpy_over_the_free_reactants_at_298_K_kJ_mol": {"ωB97M-V": 183.9, "PW6B95-D3(BJ)": 164.3, "PBE0-D3(BJ)": 156.1, "r²SCAN-D4": 155.1, "CCSD(T)": 167.2, "range": "28.8 kJ/mol, 17% of their mean size", "signs": "agree"}, "of_which_zero_point_kJ_mol": -0.5, "entropy_at_298_K_J_mol_K": -148.3, "parting": ["H–Si 1.80 Å, order 0.42"], "forming": ["H–O 1.24 Å, order 0.45", "Si–O 1.97 Å, order 0.59"], "other_bonds_between_the_two": ["Mo–Si 3.33 Å, order 0.27", "Mo–H 2.37 Å, order 0.15"], "charge_on_the_first_reactants_atoms_e": -0.05, "structure_Å": "Mo 0.00 0.00 0.00; I 0.78 1.52 -1.91; I -2.47 -0.64 0.13; O 1.01 -1.40 0.13; O 0.59 0.56 1.53; Si 2.24 -1.88 1.60; H 1.39 -0.32 1.89; H 1.55 -3.17 1.79; H 2.88 -1.58 2.93; H 3.38 -1.95 0.65"}]}, {"whole_spin": "triplet", "tries": 240, "path": "None was found, which doesn't show that the reaction is slow."}], "rates": {"whole_spin": "singlet", "caution": "Some of these results are doubtful; see the notes after them.", "°C": [100, 200, 300, 400], "log10_rate_constant_cm3_per_molecule_and_s": {"ωB97M-V": [-39.2, -34.0, -30.4, -27.9], "PW6B95-D3(BJ)": [-36.4, -31.8, -28.6, -26.4], "PBE0-D3(BJ)": [-35.3, -30.9, -27.9, -25.7], "r²SCAN-D4": [-35.1, -30.8, -27.8, -25.7], "CCSD(T)": [-36.8, -32.1, -28.9, -26.6], "range": [4.1, 3.2, 2.6, 2.2]}, "ωB97M-V_log10_chance_per_collision": [-29.8, -24.6, -21.1, -18.6], "ωB97M-V_limited_at_300_°C_by": "a saddle", "ωB97M-V_tunnelling_factor_at_the_highest_saddle": [6.2, 2.6, 1.9, 1.5], "notes_on_the_results": {"caution": ["The triplet path has no rate, and may lie lower, so the real rate may be far higher than the one given."]}}, "doubts": ["A single product has to lose its energy in collisions, so at a reactor's low pressure the rate can be far lower, or the product may fall apart in another way.", "Some of these results are doubtful; see the notes after them."], "notes_on_the_results": {"doubts": ["The rate is the singlet path's, which the products in their lowest spins can reach only by a change of spin. That crossing wasn't calculated, and can make it far slower, unless they can first form in that spin at little cost.", "The triplet path has no rate, and may lie lower, so the real rate may be far higher than the one given."]}, "run_times": ["search over shapes, conformers and spins, with the learned potential OrbMol-v2, 3 runs (5 to 10 atoms): 13 to 61 s each on 4 vCPUs (AMD EPYC, Intel Xeon).", "ωB97X-D3(BJ) relaxations and vibrations, and single points in four functionals, in PySCF, 2 runs (5 to 10 atoms): 438 to 4,948 s each on 8 vCPUs (AMD EPYC, Intel Xeon).", "ωB97X-D3(BJ) relaxations and vibrations, and single points in four functionals, in PySCF (5 atoms): 24 s on 4 vCPUs (AMD EPYC).", "search for a reaction's path, with the learned potential OrbMol-v2, 4 runs (10 atoms): 205 to 399 s each on 16 vCPUs (AMD EPYC).", "ωB97X-D3(BJ) saddle search and vibrations, and single points in four functionals, in PySCF (10 atoms): 2,042 s on 8 vCPUs (AMD EPYC).", "CCSD(T) in a triple-zeta basis, and MP2 in that and a quadruple-zeta one, in PySCF (10 atoms): 2,423 s on 16 vCPUs (Intel Xeon).", "CCSD(T) in a triple-zeta basis, and MP2 in that and a quadruple-zeta one, in PySCF (5 atoms): 1,362 s on 8 vCPUs (AMD EPYC).", "CCSD(T) in a triple-zeta basis, and MP2 in that and a quadruple-zeta one, in PySCF (5 atoms): 38 s on 4 vCPUs (AMD EPYC).", "CCSD(T) in a triple-zeta basis, and MP2 in that and a quadruple-zeta one, in PySCF (10 atoms): 14,072 s on 32 vCPUs (AMD EPYC)."]}